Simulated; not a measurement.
{"series": "added HF, on α-quartz SiO₂(0001) with 9.7 F per nm²", "what_changes": "the coverage", "about": "These values are gathered from the members' own records, and the series may have further members that aren't given here. A pair of members is compared in the methods that have both. The methods disagree on it if two put it in opposite orders, each by more than any stated margin, and it's otherwise too close to tell if one is within that margin. Signs are counted likewise. A percentage is null where the mean size is within the margin. Agreement between methods doesn't show that they're right.", "quantities": [{"quantity": "the mean energy of HF(g) → HF(surface, split or whole), in eV", "methods_and_checks": ["r²SCAN+rVV10, on the lowest structures that a search on learned potentials and DFT's relaxations found. A mean or a change counts from the starting surface. RPBE, rev-vdW-DF2 and HSE06 are single points on the r²SCAN+rVV10 structures and lattice, and of those only rev-vdW-DF2 has dispersion. The cell keeps the untreated lattice, so a modified layer can be strained. Energies have no zero-point, thermal or spin–orbit terms, and none is a barrier. These values haven't been checked against measurements."], "members": [{"member": "0.7 per nm², or 1/7 for each (1×1) cell of the unreconstructed face", "note": "Back bonds broken in the cell: 1. Added atoms that lie beneath a neighbour, other than H on N, O or a halogen: 0. Still whole: 0 of the 1 HF.", "r²SCAN+rVV10": -0.51, "RPBE": -0.26, "rev-vdW-DF2": -0.41, "HSE06": -0.35}, {"member": "1.4 per nm², or 2/7 for each (1×1) cell of the unreconstructed face", "note": "Back bonds broken in the cell: 2. Added atoms that lie beneath a neighbour, other than H on N, O or a halogen: 0. Atoms other than H, N, O, S and halogens that lie over 1.2 Å from the starting places that they best match: 1 Si (up to 1.2 Å). Still whole: 0 of the 2 HF. Formed, and still on the surface: 1 H₂O.", "r²SCAN+rVV10": -0.56, "RPBE": -0.29, "rev-vdW-DF2": -0.45, "HSE06": -0.39}, {"member": "2.8 per nm², or 4/7 for each (1×1) cell of the unreconstructed face", "note": "Back bonds broken in the cell: 3. Added atoms that lie beneath a neighbour, other than H on N, O or a halogen: 0. Atoms other than H, N, O, S and halogens that lie over 1.2 Å from the starting places that they best match: 1 Si (up to 1.3 Å). Still whole: 1 of the 4 HF. Formed, and still on the surface: 1 H₂O.", "r²SCAN+rVV10": -0.6, "RPBE": -0.32, "rev-vdW-DF2": -0.5, "HSE06": -0.43}, {"member": "4.2 per nm², or 6/7 for each (1×1) cell of the unreconstructed face", "note": "Back bonds broken in the cell: 3. Added atoms that lie beneath a neighbour, other than H on N, O or a halogen: 0. Atoms other than H, N, O, S and halogens that lie over 1.2 Å from the starting places that they best match: 2 Si (up to 1.3 Å). Still whole: 3 of the 6 HF. Formed, and still on the surface: 1 H₂O.", "r²SCAN+rVV10": -0.6, "RPBE": -0.34, "rev-vdW-DF2": -0.53, "HSE06": -0.46}, {"member": "5.6 per nm², or 8/7 for each (1×1) cell of the unreconstructed face", "note": "Back bonds broken in the cell: 4. Added atoms that lie beneath a neighbour, other than H on N, O or a halogen: 0. Atoms other than H, N, O, S and halogens that lie over 1.2 Å from the starting places that they best match: 1 Si (up to 1.2 Å). Still whole: 4 of the 8 HF. Formed, and still on the surface: 2 H₂O.", "r²SCAN+rVV10": -0.61, "RPBE": -0.35, "rev-vdW-DF2": -0.53, "HSE06": -0.47}], "agreement": {"margin": 0.03, "all methods": {"on_each_member's_sign": {"agree": 5, "disagree": 0}, "on_each_pair's_order": {"agree": 5, "disagree": 0, "too_close_to_tell": 5}}, "RPBE against r²SCAN+rVV10": {"on_each_member's_sign": {"agree": 5, "disagree": 0}, "on_each_pair's_order": {"agree": 5, "disagree": 0, "too_close_to_tell": 5}, "mean_difference": 0.264, "mean_absolute_difference_as_percent_of_the_mean_size": 45.8, "mean_absolute_difference_in_changes_between_members_as_percent_of_their_mean_size": 29.2}, "rev-vdW-DF2 against r²SCAN+rVV10": {"on_each_member's_sign": {"agree": 5, "disagree": 0}, "on_each_pair's_order": {"agree": 7, "disagree": 0, "too_close_to_tell": 3}, "mean_difference": 0.092, "mean_absolute_difference_as_percent_of_the_mean_size": 16.0, "mean_absolute_difference_in_changes_between_members_as_percent_of_their_mean_size": 41.7}, "HSE06 against r²SCAN+rVV10": {"on_each_member's_sign": {"agree": 5, "disagree": 0}, "on_each_pair's_order": {"agree": 7, "disagree": 0, "too_close_to_tell": 3}, "mean_difference": 0.156, "mean_absolute_difference_as_percent_of_the_mean_size": 27.1, "mean_absolute_difference_in_changes_between_members_as_percent_of_their_mean_size": 37.5}}}, {"quantity": "the rise of the vacuum level over the slab's inside, in eV", "methods_and_checks": ["r²SCAN+rVV10, on the lowest structures that a search on learned potentials and DFT's relaxations found. A mean or a change counts from the starting surface. RPBE, rev-vdW-DF2 and HSE06 are single points on the r²SCAN+rVV10 structures and lattice, and of those only rev-vdW-DF2 has dispersion. The cell keeps the untreated lattice, so a modified layer can be strained. Energies have no zero-point, thermal or spin–orbit terms, and none is a barrier. These values haven't been checked against measurements. A rebuilt layer's shift of levels depends on the structure that its search ended in, which all the methods share. In 76 such layers a second search moved it by a mean 22% (0.24 eV) in r²SCAN+rVV10, and by up to 2 eV, with a change of sign. It moved 78 plain overlayers' shifts by a mean 4%, and seven of those by 0.05 to 0.5 eV."], "members": [{"member": "0.7 per nm², or 1/7 for each (1×1) cell of the unreconstructed face", "r²SCAN+rVV10": -0.05, "RPBE": -0.04, "rev-vdW-DF2": -0.05, "HSE06": -0.05}, {"member": "1.4 per nm², or 2/7 for each (1×1) cell of the unreconstructed face", "r²SCAN+rVV10": -0.19, "RPBE": -0.18, "rev-vdW-DF2": -0.18, "HSE06": -0.19}, {"member": "2.8 per nm², or 4/7 for each (1×1) cell of the unreconstructed face", "r²SCAN+rVV10": 0.01, "RPBE": 0.01, "rev-vdW-DF2": 0.01, "HSE06": 0.01}, {"member": "4.2 per nm², or 6/7 for each (1×1) cell of the unreconstructed face", "r²SCAN+rVV10": 0.06, "RPBE": 0.07, "rev-vdW-DF2": 0.06, "HSE06": 0.06}, {"member": "5.6 per nm², or 8/7 for each (1×1) cell of the unreconstructed face", "r²SCAN+rVV10": 0.29, "RPBE": 0.29, "rev-vdW-DF2": 0.29, "HSE06": 0.29}], "agreement": {"margin": 0.03, "all methods": {"on_each_member's_sign": {"agree": 4, "disagree": 0, "too_close_to_tell": 1}, "on_each_pair's_order": {"agree": 10, "disagree": 0}}, "RPBE against r²SCAN+rVV10": {"on_each_member's_sign": {"agree": 4, "disagree": 0, "too_close_to_tell": 1}, "on_each_pair's_order": {"agree": 10, "disagree": 0}, "mean_difference": 0.006, "mean_absolute_difference_as_percent_of_the_mean_size": 5.0, "mean_absolute_difference_in_changes_between_members_as_percent_of_their_mean_size": 2.8}, "rev-vdW-DF2 against r²SCAN+rVV10": {"on_each_member's_sign": {"agree": 4, "disagree": 0, "too_close_to_tell": 1}, "on_each_pair's_order": {"agree": 10, "disagree": 0}, "mean_difference": 0.002, "mean_absolute_difference_as_percent_of_the_mean_size": 1.7, "mean_absolute_difference_in_changes_between_members_as_percent_of_their_mean_size": 1.9}, "HSE06 against r²SCAN+rVV10": {"on_each_member's_sign": {"agree": 4, "disagree": 0, "too_close_to_tell": 1}, "on_each_pair's_order": {"agree": 10, "disagree": 0}, "mean_difference": 0.0, "mean_absolute_difference_as_percent_of_the_mean_size": 0.0, "mean_absolute_difference_in_changes_between_members_as_percent_of_their_mean_size": 0.0}}}, {"quantity": "the energy to take off SiF₄(g), in eV", "methods_and_checks": ["r²SCAN+rVV10. Each value is one local removal from the lowest structure that a search found, with ligands from within 5 Å. What stays behind was only relaxed, so a value is an upper bound, and can jump by several eV between members with the atom that was within reach and how well its hole heals. All the methods share those structures, so their agreement doesn't make such a jump a trend in etching. None has been checked against a measurement. RPBE, rev-vdW-DF2 and HSE06 are single points on the r²SCAN+rVV10 structures and lattice, and of those only rev-vdW-DF2 has dispersion. The cell keeps the untreated lattice, so a modified layer can be strained. Energies have no zero-point, thermal or spin–orbit terms, and none is a barrier."], "members": [{"member": "0.7 per nm², or 1/7 for each (1×1) cell of the unreconstructed face", "note": "Bonds cut: 2 Si–O and 2 Si–F. It had 2 of its 4 ligands, and took 2 from other atoms.", "r²SCAN+rVV10": 1.83, "RPBE": 0.76, "rev-vdW-DF2": 1.52, "HSE06": 1.24}, {"member": "1.4 per nm², or 2/7 for each (1×1) cell of the unreconstructed face", "note": "Bonds cut: 1 Si–O and 1 Si–F. It had 3 of its 4 ligands, and took 1 from other atoms.", "r²SCAN+rVV10": 2.21, "RPBE": 1.14, "rev-vdW-DF2": 1.91, "HSE06": 1.56}, {"member": "2.8 per nm², or 4/7 for each (1×1) cell of the unreconstructed face", "note": "Bonds cut: 1 Si–O and 1 Si–F. It had 3 of its 4 ligands, and took 1 from other atoms.", "r²SCAN+rVV10": 2.85, "RPBE": 1.7, "rev-vdW-DF2": 2.48, "HSE06": 2.29}, {"member": "4.2 per nm², or 6/7 for each (1×1) cell of the unreconstructed face", "note": "Bonds cut: 2 Si–O, 2 Si–F and 2 F–H. It had 2 of its 4 ligands, but by the net change it left 1 of those behind, and took 3 from other atoms.", "r²SCAN+rVV10": 0.67, "RPBE": 0.17, "rev-vdW-DF2": 0.59, "HSE06": 0.37}, {"member": "5.6 per nm², or 8/7 for each (1×1) cell of the unreconstructed face", "note": "Bonds cut: 2 Si–O, 1 Si–F and 3 F–H. It had 2 of its 4 ligands, but by the net change it left 1 of those behind, and took 3 from other atoms.", "r²SCAN+rVV10": 0.65, "RPBE": 0.15, "rev-vdW-DF2": 0.6, "HSE06": 0.38}], "agreement": {"margin": 0.03, "all methods": {"on_each_member's_sign": {"agree": 5, "disagree": 0}, "on_each_pair's_order": {"agree": 9, "disagree": 0, "too_close_to_tell": 1}}, "RPBE against r²SCAN+rVV10": {"on_each_member's_sign": {"agree": 5, "disagree": 0}, "on_each_pair's_order": {"agree": 9, "disagree": 0, "too_close_to_tell": 1}, "mean_difference": -0.858, "mean_absolute_difference_as_percent_of_the_mean_size": 52.3, "mean_absolute_difference_in_changes_between_members_as_percent_of_their_mean_size": 31.5}, "rev-vdW-DF2 against r²SCAN+rVV10": {"on_each_member's_sign": {"agree": 5, "disagree": 0}, "on_each_pair's_order": {"agree": 9, "disagree": 0, "too_close_to_tell": 1}, "mean_difference": -0.222, "mean_absolute_difference_as_percent_of_the_mean_size": 13.5, "mean_absolute_difference_in_changes_between_members_as_percent_of_their_mean_size": 14.6}, "HSE06 against r²SCAN+rVV10": {"on_each_member's_sign": {"agree": 5, "disagree": 0}, "on_each_pair's_order": {"agree": 9, "disagree": 0, "too_close_to_tell": 1}, "mean_difference": -0.474, "mean_absolute_difference_as_percent_of_the_mean_size": 28.9, "mean_absolute_difference_in_changes_between_members_as_percent_of_their_mean_size": 17.7}}}, {"quantity": "the energy to take off H₂O(g), in eV", "methods_and_checks": ["r²SCAN+rVV10. Each value is one local removal from the lowest structure that a search found, with ligands from within 5 Å. What stays behind was only relaxed, so a value is an upper bound, and can jump by several eV between members with the atom that was within reach and how well its hole heals. All the methods share those structures, so their agreement doesn't make such a jump a trend in etching. None has been checked against a measurement. RPBE, rev-vdW-DF2 and HSE06 are single points on the r²SCAN+rVV10 structures and lattice, and of those only rev-vdW-DF2 has dispersion. The cell keeps the untreated lattice, so a modified layer can be strained. Energies have no zero-point, thermal or spin–orbit terms, and none is a barrier."], "members": [{"member": "1.4 per nm², or 2/7 for each (1×1) cell of the unreconstructed face", "note": "Bonds cut: none. It had 2 of its 2 ligands already.", "r²SCAN+rVV10": 0.35, "RPBE": 0.0, "rev-vdW-DF2": 0.26, "HSE06": 0.16}, {"member": "2.8 per nm², or 4/7 for each (1×1) cell of the unreconstructed face", "note": "Bonds cut: none. It had 2 of its 2 ligands already.", "r²SCAN+rVV10": 0.73, "RPBE": 0.35, "rev-vdW-DF2": 0.66, "HSE06": 0.55}, {"member": "4.2 per nm², or 6/7 for each (1×1) cell of the unreconstructed face", "note": "Bonds cut: none. It had 2 of its 2 ligands already.", "r²SCAN+rVV10": 0.73, "RPBE": 0.46, "rev-vdW-DF2": 0.7, "HSE06": 0.63}, {"member": "5.6 per nm², or 8/7 for each (1×1) cell of the unreconstructed face", "note": "Bonds cut: none. It had 2 of its 2 ligands already.", "r²SCAN+rVV10": 1.04, "RPBE": 0.51, "rev-vdW-DF2": 0.95, "HSE06": 0.8}], "agreement": {"margin": 0.03, "all methods": {"on_each_member's_sign": {"agree": 3, "disagree": 0, "too_close_to_tell": 1}, "on_each_pair's_order": {"agree": 5, "disagree": 0, "too_close_to_tell": 1}}, "RPBE against r²SCAN+rVV10": {"on_each_member's_sign": {"agree": 3, "disagree": 0, "too_close_to_tell": 1}, "on_each_pair's_order": {"agree": 5, "disagree": 0, "too_close_to_tell": 1}, "mean_difference": -0.383, "mean_absolute_difference_as_percent_of_the_mean_size": 53.7, "mean_absolute_difference_in_changes_between_members_as_percent_of_their_mean_size": 39.1}, "rev-vdW-DF2 against r²SCAN+rVV10": {"on_each_member's_sign": {"agree": 4, "disagree": 0}, "on_each_pair's_order": {"agree": 5, "disagree": 0, "too_close_to_tell": 1}, "mean_difference": -0.07, "mean_absolute_difference_as_percent_of_the_mean_size": 9.8, "mean_absolute_difference_in_changes_between_members_as_percent_of_their_mean_size": 9.7}, "HSE06 against r²SCAN+rVV10": {"on_each_member's_sign": {"agree": 4, "disagree": 0}, "on_each_pair's_order": {"agree": 5, "disagree": 0, "too_close_to_tell": 1}, "mean_difference": -0.177, "mean_absolute_difference_as_percent_of_the_mean_size": 24.9, "mean_absolute_difference_in_changes_between_members_as_percent_of_their_mean_size": 20.8}}}]}